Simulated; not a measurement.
{"subject": "Segregation of Al to the Σ3 (112)[1-10] symmetric tilt boundary of Ir (fcc)", "series": ["Guests at the Σ3 (112)[1-10] symmetric tilt boundary of Ir (fcc), in which the guest changes", "Al at the grain boundaries of Ir (fcc), in which the boundary changes", "Al at the Σ3 (112)[1-10] symmetric tilt boundary of fcc metals, in which the host changes"], "method": "Plane-wave PAW r²SCAN, at a cutoff of 570 eV, with no spin–orbit coupling, zero-point energy or entropy. The periodic cell has 128 sites and one guest for every 0.72 nm² of the boundary, 8.6 Å from its images. Its size is fixed, and its second boundary, whose atoms are held, is 12.8 Å away. The learned potential PET-MAD proposed forms at the boundary from 20 starts. r²SCAN relaxed 5 of those forms, mostly the likeliest to be lowest. The perfect crystal, in a cell of 108 sites, was searched likewise. The starts had the guest both on sites and in holes, and an atom that it replaces goes to the perfect crystal. A guest beside a vacancy wasn't tried, and a large one may lie lower there. Relaxations ran to 0.015 eV/Å, looser than the program's default, on 5 k-points with a Gaussian smearing of 0.25 eV. Each energy is a single point on 31 k-points, at a smearing of 0.15 eV, with a search for lower electronic states, extrapolated to no smearing. In those the program solves a few k-points and interpolates to the rest, which isn't its default, and the search's trials take a coarser mesh. The other cells' meshes are about as dense. The other methods are such single points on r²SCAN's lowest structures, scaled to their own volume of Ir: PBEsol (330 eV, lengths × 0.9959) and RPBE (330 eV, lengths × 1.011). Neighbours are an element's atoms up to 1.25 times as far as its nearest. A segregation energy is a form's energy less that of the guest's lowest form in the perfect crystal, so a negative one means that the boundary binds it. Whether the guest would dissolve or precipitate isn't tested.", "known_errors": "In our tests on 14 cases in metals, twice the area moved the lowest segregation energy by 0.04 eV on average (6% of the mean size, and at most 0.20 eV), and the change in the work of separation by 0.05 eV on average (5% of the mean size, and at most 0.39 eV). Harder searches on other potentials found a form over 0.05 eV lower, in the bulk or at the boundary, in none of 40 random cases, and on the faces in 1 of 40.", "lab_check": "This sort missed its lab check, of segregation energies in metals. Differences between guests' enthalpies in one metal were off by 0.43 eV, or 139% of their measured size. The median of three of our higher-energy boundaries stood for a polycrystal. Ours is the lowest site's energy at 0 K, while a measurement is made hot, and averages over many sites.", "clean_boundary": {"method": "r²SCAN", "crystal": "fcc", "sigma": 3, "disorientation_deg": 60.0, "energy_J_m2": 0.97, "excess_volume_A": 0.23, "work_of_separation_J_m2": 4.98, "roomiest_hole_radius_A": 2.07, "roomiest_hole_radius_in_the_bulk_A": 1.92, "repeat_in_coincidence_cells": 1, "found_by": "A search of 2,336 trials on interatomic potentials, ranked by the learned PET-MAD, varied the grains' slide, the boundary's number of atoms and its repeat, at the crystal's composition. r²SCAN relaxed the lowest candidates, and this is the lowest of those that ended soundly, or the simplest that ties with it."}, "in_the_perfect_crystal": [{"form": "in place of Ir", "r²SCAN": {"site_without_the_guest": {"neighbours": "12 Ir at a mean 2.72 Å", "Voronoi_volume_A3": 14.2}, "guest_to_neighbours_A": {"Ir": [2.71, 2.71, 2.71, 2.71, 2.71, 2.71, 2.71, 2.71, 2.71, 2.71, 2.71, 2.71]}, "guest_Voronoi_volume_A3": 14.1, "largest_move_of_the_host_A": 0.01, "guest_Bader_charge_e": 2.32}}], "at_the_boundary": [{"form": "in place of Ir, 1.4 Å from the plane", "such_places_per_nm2": 11.05, "r²SCAN": {"site_without_the_guest": {"neighbours": "11 Ir at a mean 2.68 Å", "Voronoi_volume_A3": 14.3}, "guest_to_neighbours_A": {"Ir": [2.59, 2.59, 2.64, 2.64, 2.68, 2.68, 2.68, 2.72, 2.72, 2.76, 2.76]}, "guest_Voronoi_volume_A3": 14.2, "largest_move_of_the_host_A": 0.05, "guest_Bader_charge_e": 2.29, "segregation_energy_eV": -0.08}}, {"form": "in place of Ir, 3.7 Å from the plane", "such_places_per_nm2": 11.05, "r²SCAN": {"site_without_the_guest": {"neighbours": "12 Ir at a mean 2.72 Å", "Voronoi_volume_A3": 14.2}, "guest_to_neighbours_A": {"Ir": [2.66, 2.66, 2.68, 2.68, 2.69, 2.7, 2.7, 2.74, 2.74, 2.75, 2.75, 2.82]}, "guest_Voronoi_volume_A3": 14.1, "largest_move_of_the_host_A": 0.03, "guest_Bader_charge_e": 2.31, "segregation_energy_eV": -0.06}}, {"form": "in place of Ir, 0.5 Å from the plane", "such_places_per_nm2": 11.05, "r²SCAN": {"site_without_the_guest": {"neighbours": "10 Ir at a mean 2.69 Å", "Voronoi_volume_A3": 15.2}, "guest_to_neighbours_A": {"Ir": [2.58, 2.58, 2.68, 2.68, 2.69, 2.69, 2.74, 2.74, 2.75, 2.82]}, "guest_Voronoi_volume_A3": 15.4, "largest_move_of_the_host_A": 0.07, "guest_Bader_charge_e": 2.24, "segregation_energy_eV": 0.02}}, {"form": "in place of Ir, 2.0 Å from the plane (the roomiest site)", "such_places_per_nm2": 11.05, "r²SCAN": {"site_without_the_guest": {"neighbours": "11 Ir at a mean 2.73 Å", "Voronoi_volume_A3": 15.3}, "guest_to_neighbours_A": {"Ir": [2.63, 2.7, 2.7, 2.71, 2.71, 2.73, 2.73, 2.76, 2.8, 2.81, 2.89]}, "guest_Voronoi_volume_A3": 15.5, "largest_move_of_the_host_A": 0.04, "guest_Bader_charge_e": 2.22, "segregation_energy_eV": 0.11}}, {"form": "in place of Ir, 2.8 Å from the plane (the tightest site)", "such_places_per_nm2": 11.05, "r²SCAN": {"site_without_the_guest": {"neighbours": "12 Ir at a mean 2.71 Å", "Voronoi_volume_A3": 14.1}, "guest_to_neighbours_A": {"Ir": [2.65, 2.66, 2.68, 2.68, 2.71, 2.71, 2.72, 2.72, 2.72, 2.72, 2.74, 2.74]}, "guest_Voronoi_volume_A3": 14.0, "largest_move_of_the_host_A": 0.04, "guest_Bader_charge_e": 2.32, "segregation_energy_eV": 0.21}}], "lowest_form": {"segregation_energy_eV": {"r²SCAN": -0.08, "PBEsol": -0.1, "RPBE": -0.08}, "agreement": "The methods agree on the sign. In r²SCAN, PBEsol and RPBE the boundary binds the guest. They span 0.02 eV, or 20% of the largest."}, "cohesion": {"method": "The cell is parted at the weakest cut that was found for the clean boundary (others may be as weak) by 13 Å of vacuum, with a dipole correction, and relaxed. The change in the work of separation is the guest's energy on the faces less that in its lowest form at the boundary (Rice and Wang's measure), so a positive one strengthens it and a negative one embrittles it. This is ideal brittle parting, with no plasticity, and it matters only as far as the guest gathers there. r²SCAN relaxed 3 of the potential's forms on the faces.", "lab_check": "This sort passed its lab check, of the sign of a guest's effect on cohesion in metals. Most of those measurements are loose, and the size of the change is unchecked.", "with_the_guest_in_its_lowest_form_on_or_just_under_either_face": {"form": "added, 0.7 Å beyond the outermost plane of a face", "r²SCAN": {"guest_to_neighbours_A": {"Ir": [2.5, 2.5, 2.58, 2.58, 2.67]}, "largest_move_of_the_host_A": 0.14, "guest_Bader_charge_e": 1.74, "change_in_work_function_eV": -0.26, "segregation_energy_eV": -0.65}, "change_in_work_of_separation_eV_per_guest": {"r²SCAN": -0.57, "PBEsol": -0.67, "RPBE": -0.4}, "at_this_coverage": {"r²SCAN": {"J_m2": -0.13, "percent_of_the_clean_work": -2.5}}, "agreement": "The methods agree on the sign. In r²SCAN, PBEsol and RPBE it lowers the work of separation of the boundary. They span 0.27 eV, or 40% of the largest."}, "with_the_guest_left_where_that_cut_finds_it": {"form": "in place of Ir, 0.6 Å beneath the outermost plane of a face, though open to the vacuum", "r²SCAN": {"site_without_the_guest": {"neighbours": "9 Ir at a mean 2.68 Å"}, "guest_to_neighbours_A": {"Ir": [2.59, 2.59, 2.62, 2.63, 2.74, 2.74, 2.76, 2.76, 2.84]}, "largest_move_of_the_host_A": 0.09, "guest_Bader_charge_e": 2.13, "change_in_work_function_eV": -0.08, "segregation_energy_eV": -0.5}, "change_in_work_of_separation_eV_per_guest": {"r²SCAN": -0.43, "PBEsol": -0.46, "RPBE": -0.35}, "at_this_coverage": {"r²SCAN": {"J_m2": -0.1, "percent_of_the_clean_work": -1.9}}, "agreement": "The methods agree on the sign. In r²SCAN, PBEsol and RPBE it lowers the work of this parting, which isn't the easiest. They span 0.11 eV, or 24% of the largest."}}, "structure": {"about": "The lowest form at the boundary, relaxed in r²SCAN, in Å, from the guest outwards. The boundary is normal to z.", "cell": [[5.438, 6.66, 0.0], [-5.438, 6.66, 0.0], [0.0, 0.0, 25.569]], "atoms": "Al 0.00 0.00 0.00; Ir -1.35 1.19 1.86; Ir 1.35 1.19 1.87; Ir -1.37 -2.12 0.79; Ir 1.37 -2.12 0.78; Ir 0.00 -2.20 -1.52; Ir -1.36 0.03 -2.31; Ir 1.36 0.03 -2.31; Ir -1.35 2.27 -0.67; Ir 1.36 2.27 -0.67; Ir -2.76 0.02 -0.03; Ir 2.76 0.02 -0.03; Ir 0.00 2.23 -3.03; Ir -1.36 -1.07 3.35; Ir 1.36 -1.07 3.35; Ir 2.71 -2.19 -1.50; Ir -2.71 -2.19 -1.50; Ir 0.00 -3.29 2.69; Ir 0.00 3.34 2.71; Ir 0.00 1.13 4.17; Ir 4.07 1.20 1.88; Ir -4.07 1.20 1.88; Ir -1.36 -4.39 -0.66; Ir 1.36 -4.39 -0.66; Ir -1.35 -2.20 -3.87; Ir 1.36 -2.20 -3.87; Ir -2.72 2.25 -3.04; Ir 2.72 2.25 -3.04; Ir 0.00 0.02 -4.67; Ir 0.00 4.46 -1.49; Ir -4.07 0.03 -2.36; Ir 4.08 0.03 -2.36; Ir -1.36 4.52 0.81; Ir 1.36 4.52 0.81; Ir -2.71 -3.29 2.72; Ir 2.71 -3.29 2.72; Ir 2.72 1.13 4.18; Ir -2.72 1.13 4.18; Ir 0.00 -4.43 -3.05; Ir -4.08 -1.06 3.35; Ir 4.08 -1.06 3.35; Ir -2.72 0.01 -4.70; Ir 2.73 0.01 -4.70; Ir 0.00 -1.08 5.74; Ir -1.36 2.24 -5.40; Ir 1.36 2.25 -5.40; Ir -1.36 4.46 -3.87; Ir 1.36 4.46 -3.87; Ir 1.36 -3.29 5.04; Ir -1.36 -3.29 5.04; Ir -1.36 3.36 5.03; Ir 1.36 3.36 5.03; Ir -2.72 -1.08 5.74; Ir 2.72 -1.08 5.74; Ir 0.00 -2.20 -6.21; Ir 0.00 -6.63 -0.02; Ir -1.36 1.13 6.56; Ir 1.36 1.13 6.56; Ir 0.00 -5.52 4.18; Ir -1.36 -4.41 -5.41; Ir 1.36 -4.41 -5.41; Ir -2.72 -2.20 -6.22; Ir 2.72 -2.20 -6.22; Ir -1.35 0.01 -7.04; Ir 1.36 0.01 -7.04; Ir 0.00 4.46 -6.22; Ir -4.07 1.13 6.55; Ir 4.08 1.13 6.55; Ir 0.00 5.58 5.73; Ir 0.00 2.23 -7.74; Ir 0.00 -3.32 7.38; Ir 0.00 3.34 7.37; Ir 0.00 -6.64 -4.68; Ir -4.07 0.01 -7.03; Ir 4.08 0.01 -7.03; Ir -1.36 -1.08 8.09; Ir 1.36 -1.08 8.09; Ir -2.71 2.23 -7.74; Ir 2.72 2.23 -7.74; Ir -2.72 -3.32 7.37; Ir 2.72 -3.32 7.37; Ir 0.00 -4.43 -7.74; Ir -1.35 -2.20 -8.60; Ir 1.37 -2.20 -8.60; Ir 0.00 1.13 8.91; Ir -4.08 -1.08 8.09; Ir 4.08 -1.08 8.09; Ir -2.72 1.13 8.91; Ir 2.72 1.13 8.91; Ir 0.00 0.00 -9.43; Ir -1.35 4.46 -8.60; Ir 1.37 4.46 -8.60; Ir -2.71 0.00 -9.43; Ir 2.72 0.00 -9.43; Ir -1.36 -3.32 9.73; Ir 1.36 -3.32 9.73; Ir -1.36 3.34 9.73; Ir 1.36 3.34 9.73; Ir -1.35 2.23 -10.07; Ir 1.36 2.23 -10.07; Ir 0.00 -5.53 8.90; Ir 0.00 -1.10 10.43; Ir -2.72 -1.10 10.43; Ir 2.72 -1.10 10.43; Ir -5.43 0.00 -9.42; Ir -1.35 -4.43 -10.07; Ir 1.36 -4.42 -10.07; Ir 0.00 -2.26 -10.90; Ir -1.35 1.13 11.29; Ir 1.36 1.13 11.28; Ir -2.71 -2.26 -10.90; Ir 2.72 -2.26 -10.90; Ir 0.00 4.40 -10.90; Ir 0.00 5.56 10.43; Ir 0.00 1.07 -11.98; Ir -4.07 1.13 11.29; Ir 4.08 1.13 11.29; Ir -2.71 1.07 -11.98; Ir 2.72 1.07 -11.98; Ir 0.00 3.33 12.12; Ir 0.00 -3.33 12.12; Ir -2.71 3.33 12.12; Ir -2.72 -3.33 12.12; Ir -1.35 -1.10 12.75; Ir 1.36 -1.10 12.75; Ir 0.00 -5.59 -11.98; Ir -4.07 -1.10 12.75; Ir 4.08 -1.10 12.75"}, "run_times": ["relaxations with the learned potential PET-MAD, which propose the guest's sites, 3 runs (108 to 128 atoms): 62 to 114 s each on 16 vCPUs (AMD EPYC, Intel Xeon).", "r²SCAN relaxation, 3 runs (108 to 109 atoms): 135 to 451 s each on 8 vCPUs (AMD EPYC).", "r²SCAN single point, with a search for lower electronic states, in the DFT code, 7 runs (108 to 128 atoms): 302 to 1,561 s each on 16 vCPUs (AMD EPYC, Intel Xeon).", "PBEsol stresses of the perfect crystal, for its lattice, in the DFT code (1 atoms): 5 s on 16 vCPUs (AMD EPYC).", "PBEsol single point, with a search for lower electronic states, in the DFT code, 2 runs (108 atoms): 139 to 180 s each on 8 vCPUs (AMD EPYC).", "RPBE stresses of the perfect crystal, for its lattice, in the DFT code (1 atoms): 5 s on 16 vCPUs (AMD EPYC).", "RPBE single point, with a search for lower electronic states, in the DFT code, 2 runs (108 atoms): 145 to 211 s each on 8 vCPUs (AMD EPYC).", "r²SCAN relaxation, 5 runs (128 to 129 atoms): 14 to 17 s each on one H200.", "r²SCAN relaxation, 7 runs (128 atoms): 155 to 407 s each on 16 vCPUs (AMD EPYC).", "r²SCAN single point, with a search for lower electronic states, in the DFT code, 5 runs (128 to 129 atoms): 47 to 81 s each on one H200.", "PBEsol single point, with a search for lower electronic states, in the DFT code, 5 runs (128 to 129 atoms): 19 to 28 s each on one H200.", "RPBE single point, with a search for lower electronic states, in the DFT code, 5 runs (128 to 129 atoms): 20 to 28 s each on one H200."]}